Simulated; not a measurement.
{"property": "the segregation of a surface solute to a step, and its effect on the step's energy", "crystal": "fcc Cu", "terrace": "(111)", "step": "the A step (close-packed, with a square microfacet)", "guest": "Al", "series": ["Solutes at the A step (close-packed, with a square microfacet) on Cu(111), by the guest", "Al as a solute at steps, by the surface and its step"], "method": "Plane-wave PAW DFT in VASP 6.6.1, in r²SCAN+rVV10, PBEsol and RPBE, with the datasets Al and Cu (made for PBE), a cutoff of 400 eV and 0.3 eV of first-order Methfessel–Paxton smearing, from which the energies are extrapolated to none. In rVV10, b is 11.95. PBEsol relaxed the atoms, keeping their symmetry, until no force passed 0.019 eV/Å, with rough real-space projectors and 8 k-points in the whole zone. Each method's energy is a single point on that structure, stretched to the method's own bulk lattice, on 40 k-points in PBEsol and as dense a mesh in the others. The runs have no spin. There is no spin–orbit, zero-point or thermal term. No reconstruction was tried, though some real faces and edges have one. The slab is a (557) vicinal face of 84 atoms, about 5 layers thick with its lowest 42 atoms held, whose terraces are 12.4 Å wide. It has one guest in each 7.6 Å along the steps. The k-mesh is about 1.4 times as dense each way as our usual one. All sites share that cell and k-mesh, and the single points have a dipole correction.", "definitions": "The guest took the place of one Cu atom in the top layer: in the terrace's middle, in the step's edge, or in its foot, which is the lower terrace's first bare row. It was also added against the step, where the next row would begin, and in each sort of hollow in the terrace's middle. Those slabs have one more Cu atom, which is counted at the bulk metal's energy, as if it came from a kink. Deeper sites, kinks and pairs of guests weren't tried, and any of them may lie lower. The binding is the lowest energy in the terrace's middle less the lowest at the step, so a positive one means that the guest gathers at steps. The ratio of occupancies is the Boltzmann factor of that alone, for dilute guests in equilibrium. The change in the step's energy is for moving one guest from the terraces to each 7.6 Å of step. Distances are PBEsol's, with the edge and the terrace's plane taken at the unrelaxed sites, and neighbours' coordinates are along the step, across it towards the lower terrace, and up from the terrace. A change in the work function is from the clean slab's, is converged only to about 0.04 eV, and is left out where a run's density hadn't settled enough for that.", "known_errors": "This method missed our check against 30 observations of whether a guest gathers at steps, which asked it to beat always guessing steps. The sign of r²SCAN+rVV10's binding was right in 27 of the 29 that it was run on, and PBEsol's and RPBE's in 28 of 30, exactly as many as by that guess. Every wrong sign was that of a binding within about 0.06 eV of zero, and r²SCAN+rVV10's for Fe in Pt compared unlike magnetic states. The test is weak: only two of the observed guests stay on terraces, several were seen as rows and not as single atoms, and it doesn't test the binding's size. Those counts are for our usual k-mesh. On a denser one, r²SCAN+rVV10's binding of S on Cu(100) goes from just under zero to 0.02 eV, which makes that sign wrong too. The cell's size is the largest numerical error that we found. In PBEsol tests of guests on Cu, Mo and Ru, terraces about 1.5 times as wide moved the binding by 0.01 to 0.12 eV, which is 5 to 40% of those over 0.1 eV. From five to seven layers, that of Cu in Mo ranged from 0.30 to 0.35 eV. From five to eight, that of In in Cu fell from 0.13 to 0.09 eV, though on a denser k-mesh only from 0.11 to 0.10. Denser meshes moved four guests' bindings by at most 0.02 eV (17%), but that of S on a thinner slab of Cu(100) from 0.03 to 0.06 eV. For 40 guests on Cu and Ag that we chose for their sensitivity to the mesh, one 1.4 times as dense each way as our usual one moved the bindings by a median of 0.03 eV and by at most 0.05 eV, and those over 0.1 eV by 4 to 30%. On Al, a mesh 1.7 times as dense each way as our usual one moved them by up to 0.05 eV, which took that of Ag from 0.25 to 0.20 eV (20%). Relaxing in each method moved those of In and O on Cu, which have no spin, by under 0.01 eV (5%). In r²SCAN+rVV10 it lowered that of Mo in Cu, whose moment differs between methods, by 0.03 eV (19%). Randomly moved starts found no lower site in four cases.", "binding_to_the_step_eV": {"r²SCAN+rVV10": -0.07, "PBEsol": -0.04, "RPBE": -0.01}, "agreement": "Its sign is too close to tell in at least one method, which is within 0.05 eV of zero.", "energies_relative_to_that_in_the_terrace_eV": {"in the edge": {"r²SCAN+rVV10": 0.11, "PBEsol": 0.11, "RPBE": 0.16}, "in the foot": {"r²SCAN+rVV10": 0.07, "PBEsol": 0.04, "RPBE": 0.01}, "added against the step": {"r²SCAN+rVV10": 0.48, "PBEsol": 0.48, "RPBE": 0.52}, "added on the terrace": {"r²SCAN+rVV10": 1.33, "PBEsol": 1.33, "RPBE": 1.24}}, "lowest_at_the_step": {"r²SCAN+rVV10": "in the foot, or in the edge, within 0.05 eV", "PBEsol": "in the foot", "RPBE": "in the foot"}, "check_of_the_k_mesh": "On the relaxations' mesh, which is about 2.1 times as coarse each way, PBEsol's binding changes by -11 meV (27%), and its energies relative to the terrace by up to 94 meV.", "log10_of_the_ratio_of_the_best_step_site's_occupancy_to_the_best_terrace_site's": {"25 °C": {"r²SCAN+rVV10": -1.2, "PBEsol": -0.7, "RPBE": -0.2}, "200 °C": {"r²SCAN+rVV10": -0.7, "PBEsol": -0.4, "RPBE": -0.1}, "400 °C": {"r²SCAN+rVV10": -0.5, "PBEsol": -0.3, "RPBE": -0.1}}, "change_in_the_step's_energy_at_this_coverage_meV_per_ang": {"r²SCAN+rVV10": 9, "PBEsol": 5, "RPBE": 1}, "clean_step_energy_from_thicker_slabs_meV_per_ang": {"r²SCAN+rVV10": 132, "PBEsol": 125, "RPBE": 91}, "sites": [{"site": 1, "place": "in the terrace", "nearest_atoms": "6 Cu of the terrace at 2.51 to 2.53 Å and 3 Cu beneath the surface at 2.63 Å", "above_the_terrace's_plane_ang": 0.1, "energy_relative_to_that_in_the_terrace_eV": {"r²SCAN+rVV10": 0.0, "PBEsol": 0.0, "RPBE": 0.0}, "change_in_the_work_function_eV": {"PBEsol": -0.02}, "neighbours_from_the_guest_ang": ["Cu -1.27 2.17 -0.14", "Cu 1.27 2.17 -0.14", "Cu -1.27 -2.17 -0.12", "Cu 1.27 -2.17 -0.12", "Cu 2.53 0.00 -0.13", "Cu -2.53 0.00 -0.13", "Cu -1.26 -0.73 -2.19", "Cu 1.26 -0.73 -2.19", "Cu 0.00 1.45 -2.19"]}, {"site": 2, "place": "in the edge", "nearest_atoms": "2 Cu beneath the surface at 2.51 Å, 2 Cu of the terrace at 2.51 Å, 2 Cu of the edge at 2.52 Å and 1 Cu of the foot at 2.53 Å", "beyond_the_edge_ang": -0.08, "above_the_edge_ang": -0.07, "energy_relative_to_that_in_the_terrace_eV": {"r²SCAN+rVV10": 0.11, "PBEsol": 0.11, "RPBE": 0.16}, "neighbours_from_the_guest_ang": ["Cu 1.27 -2.16 0.02", "Cu -1.27 -2.16 0.02", "Cu 1.27 -0.62 -2.08", "Cu -1.27 -0.62 -2.08", "Cu 2.52 -0.04 -0.06", "Cu -2.52 -0.04 -0.06", "Cu 0.00 1.59 -1.97"]}, {"site": 3, "place": "in the foot", "nearest_atoms": "1 Cu of the edge at 2.50 Å, 2 Cu of the terrace at 2.51 Å, 2 Cu of the foot at 2.54 Å and 5 Cu beneath the surface at 2.58 to 2.66 Å", "beyond_the_edge_ang": 1.53, "above_the_edge_ang": -1.93, "energy_relative_to_that_in_the_terrace_eV": {"r²SCAN+rVV10": 0.07, "PBEsol": 0.04, "RPBE": 0.01}, "neighbours_from_the_guest_ang": ["Cu 0.00 -1.70 1.83", "Cu 1.27 2.16 -0.16", "Cu -1.27 2.16 -0.16", "Cu 2.54 -0.02 -0.10", "Cu -2.54 -0.02 -0.10", "Cu 1.27 -2.24 -0.19", "Cu -1.27 -2.24 -0.19", "Cu 0.00 1.39 -2.20", "Cu 1.26 -0.79 -2.20", "Cu -1.26 -0.79 -2.20"]}, {"site": 4, "place": "added against the step", "nearest_atoms": "2 Cu of the foot at 2.44 Å, 1 Cu of the terrace at 2.47 Å and 2 Cu of the edge at 2.49 Å", "beyond_the_edge_ang": 2.08, "above_the_edge_ang": -0.13, "energy_relative_to_that_in_the_terrace_eV": {"r²SCAN+rVV10": 0.48, "PBEsol": 0.48, "RPBE": 0.52}, "neighbours_from_the_guest_ang": ["Cu 1.32 -0.59 -1.96", "Cu -1.32 -0.59 -1.96", "Cu 0.00 1.59 -1.89", "Cu 1.26 -2.15 0.04", "Cu -1.26 -2.15 0.04"]}, {"site": 5, "place": "added on the terrace, in an hcp hollow", "nearest_atoms": "3 Cu of the terrace at 2.40 Å", "above_the_terrace's_plane_ang": 1.82, "energy_relative_to_that_in_the_terrace_eV": {"r²SCAN+rVV10": 1.33, "PBEsol": 1.33, "RPBE": 1.24}, "neighbours_from_the_guest_ang": ["Cu 1.30 0.73 -1.87", "Cu -1.30 0.73 -1.87", "Cu 0.00 -1.50 -1.87"]}, {"site": 6, "place": "added on the terrace, in an fcc hollow", "nearest_atoms": "3 Cu of the terrace at 2.39 to 2.41 Å", "above_the_terrace's_plane_ang": 1.82, "energy_above_this_place's_lowest_in_the_relaxations_eV": {"PBEsol": 0.03}}], "clean_slab_in_PBEsol": {"work_function_eV": 4.78, "atom_of_the_terrace": {"neighbours_within_3.0_ang": 9, "filled_d_states'_centre_relative_to_the_Fermi_level_eV": -2.59}, "atom_of_the_foot": {"neighbours_within_3.0_ang": 10, "filled_d_states'_centre_relative_to_the_Fermi_level_eV": -2.65}, "atom_of_the_edge": {"neighbours_within_3.0_ang": 7, "filled_d_states'_centre_relative_to_the_Fermi_level_eV": -2.41}}, "bulk_lattices_ang": {"r²SCAN+rVV10": {"a": 3.571}, "PBEsol": {"a": 3.57}, "RPBE": {"a": 3.677}}, "run_times": ["r²SCAN+rVV10 fit of a bulk lattice, in VASP (1 atoms): 269 s on 16 vCPUs (AMD EPYC).", "PBEsol fit of a bulk lattice, in VASP (1 atoms): 50 s on 16 vCPUs (AMD EPYC).", "RPBE fit of a bulk lattice, in VASP (1 atoms): 55 s on 16 vCPUs (AMD EPYC).", "PBEsol relaxation of a slab, in VASP (28 atoms): 550 s on 16 vCPUs (AMD EPYC).", "PBEsol relaxation of a slab, in VASP, 6 runs (84 to 85 atoms): 634 to 1,131 s each on 32 vCPUs (AMD EPYC).", "PBEsol single point of a slab, in VASP, 7 runs (84 to 85 atoms): 1,285 to 3,162 s each on 32 vCPUs (AMD EPYC, Intel Xeon).", "r²SCAN+rVV10 single point of a slab, in VASP, 5 runs (84 to 85 atoms): 1,860 to 4,731 s each on 32 vCPUs (AMD EPYC, Intel Xeon).", "RPBE single point of a slab, in VASP, 5 runs (84 to 85 atoms): 1,735 to 3,314 s each on 32 vCPUs (AMD EPYC, Intel Xeon)."]}